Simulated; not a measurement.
{"property": "energy of slip along a plane", "host": "CdS", "host_structure": "zinc-blende", "slip": "slip by 1/2[1 -1 0] on (1 1 1), in the shuffle set", "series": ["The slip by 1/2[1 -1 0] on (1 1 1), in the shuffle set in zinc-blende crystals", "Slip in zinc-blende CdS"], "definition": "It's the generalised stacking-fault energy: the excess over the perfect crystal, for each unit of area, as the crystal above a plane slips on that below. Its highest value is the unstable fault energy, and isn't a dislocation's Peierls barrier. On the straight path the atoms and the cell relax only along the normal. Its second half mirrors its first. On the free path they also relax sideways, at right angles to the vector. No atom relaxes along the vector, and the plane keeps its smallest cell, so a lower route may exist.", "method": "r²SCAN, with plane waves and PAW, in a leaning periodic cell of 12 atoms with no vacuum, and one slip plane in its 20 Å. The learned potential PET-MAD mapped 165 shifts, up to 1.4 Å to either side of the straight path. Its lowest route gave the free path's starts. The plane waves faded out smoothly about a cutoff of 390 eV, with Gaussian smearing of 0.05 eV, and energies are taken to zero width. It was relaxed on 7×7×1 (generalised) k-points, and its energy is on 11×11×1 (generalised). The DFT code's search for lower electronic states ran on each final structure, and included magnetic ones. HSE06, PBEsol and LDA repeated the highest points as single points on r²SCAN's structures, at 300, 300 and 300 eV. The structures were scaled by 0.991 for PBEsol and 0.980 for LDA, which brings the pure host to that functional's own volume. HSE06 took the coarser mesh, and its energies add r²SCAN's change from that to the finer one. There is no spin–orbit coupling, and no vibration or temperature. Neighbours are listed out to 3.10 Å, or to 1.22 times the nearest one's distance if that is more.", "known_errors": "The energy of slip hasn't been checked against measurements. Cells half as long again moved six curves' tops by 0.3% on average. A search on a wider grid, with about four times the points, found no lower unbroken path for any of 20 curves drawn at random.", "geometry_r2SCAN": {"vector_in_the_printed_cells_ang": [2.078, -3.599, 0.0], "its_length_ang": 4.156, "gap_between_the_atomic_planes_ang": 2.545}, "straight_path": {"highest_energy_mJ_per_m2": {"r2SCAN": 545, "HSE06": 597, "PBEsol": 534, "LDA": 552}, "agreement": "The methods agree on the sign. They span 63, or 11% of their mean size.", "its_share_of_the_vector": 0.5, "steepest_slope_r2SCAN_GPa": 4.45, "curve_r2SCAN": {"share_of_the_vector": [0.062, 0.125, 0.188, 0.25, 0.312, 0.375, 0.438, 0.5], "energy_mJ_per_m2": [12.0, 48.4, 110, 196, 303, 417, 509, 545], "restoring_stress_GPa": [0.92, 1.88, 2.84, 3.77, 4.38, 4.19, 2.66, 0.0], "expansion_along_the_normal_ang": [0.0, -0.02, -0.04, -0.06, -0.08, -0.09, -0.09, -0.09], "gap_on_the_mesh_eV": [2.04, 2.02, 1.98, 1.93, 1.85, 1.77, 1.7, 1.67], "shortest_distance_across_the_plane_ang": ["Cd–S 2.55", "Cd–S 2.56", "Cd–S 2.58", "Cd–S 2.62", "Cd–S 2.69", "Cd–S 2.79", "Cd–S 2.92", "Cd–S 3.09"]}, "at_the_highest_point_r2SCAN": {"on_the_coarser_mesh_mJ_per_m2": 545, "nearest_inequivalent_atoms": [{"element": "Cd", "height_ang": -4.61, "neighbours_ang": "4 S at 2.546", "bader_charge_e": 0.93}, {"element": "S", "height_ang": -2.06, "neighbours_ang": "1 Cd at 2.546, 3 Cd at 2.570", "bader_charge_e": -0.91}, {"element": "Cd", "height_ang": -1.14, "neighbours_ang": "3 S at 2.570, 2 S at 3.087", "bader_charge_e": 0.98}, {"element": "S", "height_ang": 1.14, "neighbours_ang": "3 Cd at 2.583, 2 Cd at 3.087", "bader_charge_e": -0.99}, {"element": "Cd", "height_ang": 2.1, "neighbours_ang": "1 S at 2.536, 3 S at 2.583", "bader_charge_e": 0.92}, {"element": "S", "height_ang": 4.63, "neighbours_ang": "1 Cd at 2.536, 3 Cd at 2.544", "bader_charge_e": -0.93}], "cell_ang": [[4.156, 0.0, 0.0], [2.078, 3.599, 0.0], [-1.039, 1.8, 20.273]], "atoms_ang": ["S 2.078 3.599 1.316", "Cd 2.078 1.200 2.166", "S 2.078 1.200 4.710", "Cd 4.156 2.400 5.562", "S 4.156 2.400 8.107", "Cd 2.078 3.599 9.029", "S 3.117 1.800 11.311", "Cd 1.039 2.999 12.268", "S 1.039 2.999 14.804", "Cd 3.117 4.199 15.650", "S 3.117 4.199 18.195", "Cd 3.117 1.800 19.045"]}}, "free_path": "It leapt 2.8 Å sideways between two points, past a ridge that wasn't calculated, so it gives no barrier.", "perfect_crystal_r2SCAN": {"space_group": "F-43m (216)", "unstrained_cell_to_which_the_indices_refer": {"a_ang": 5.878, "b_ang": 5.878, "c_ang": 5.878, "alpha": 90.0, "beta": 90.0, "gamma": 90.0}, "bulk_modulus_at_fixed_shape_and_sites_GPa": 61, "unstrained_gap_eV": 1.55, "atoms": [{"element": "S", "neighbours_ang": "4 Cd at 2.545", "bader_charge_e": -0.94}, {"element": "Cd", "neighbours_ang": "4 S at 2.545", "bader_charge_e": 0.94}]}, "run_times": ["r²SCAN relaxation of the perfect crystal, in the DFT code (2 atoms): 7 s on 8 vCPUs (AMD EPYC).", "a search of paths of slip on the learned potential PET-MAD (8 atoms): 34 s on 16 vCPUs (AMD EPYC).", "r²SCAN single points of the perfect crystal, in the DFT code (12 atoms): 34 s on 8 vCPUs (Intel Xeon).", "r²SCAN relaxations and single points along a slip, in the DFT code, 3 runs (12 atoms): 41 to 1,007 s each on 16 vCPUs (AMD EPYC, Intel Xeon).", "HSE06 single points on r²SCAN's structures, in the DFT code (12 atoms): 228 s on 16 vCPUs (Intel Xeon).", "PBEsol search for the perfect crystal's volume, in the DFT code (2 atoms): 15 s on 8 vCPUs (Intel Xeon).", "PBEsol single points on r²SCAN's structures, in the DFT code (12 atoms): 33 s on 16 vCPUs (AMD EPYC 9755).", "LDA search for the perfect crystal's volume, in the DFT code (2 atoms): 14 s on 8 vCPUs (Intel Xeon).", "LDA single points on r²SCAN's structures, in the DFT code (12 atoms): 36 s on 16 vCPUs (AMD EPYC 9755)."]}